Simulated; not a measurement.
{"formula": "MgPd2Au6", "space_group": "P4_2/mnm", "property": "orbital make-up of the electronic states", "method": {"name": "r²SCAN, with Löwdin's projections of the states", "program": "our DFT code", "known_error": "In our tests on 61 crystals, our DFT code and VASP agreed within 0.05 eV on a centre and 1 point on a share nine times in ten, but another choice of orbitals often changes a share by 10 to 60% of itself, and typically moves a centre by 0.1 eV, or by 0.3 for an early metal's d and 0.7 for a metal's p."}, "notes": ["Our DFT code projects the states on free atoms' orbitals, made orthogonal by Löwdin's method, and our own script averages over energy, so counts and shares are approximate.", "A shell's centre is the mean energy of the middle 80% of its filled states, over all its element's atoms, and its marks are the means around their 10% and 90% points. Its count includes its share of the bonds, so a formally empty shell has one too.", "Energies are from the Fermi level, and states are counted down to −12 eV. A shell may have gaps between its marks, so its centre is a mean and needn't be a level. Weight in a distant band can pull a mark far out, and the centre too.", "Densities of states are of both spins, and are converged to about 5%, except beside narrow peaks and in dips. Those at the Fermi level are averaged over about 0.1 eV, so beside a steep edge they take in its tail.", "These states are calculated without spin–orbit coupling, which would split Au 5d."], "caution": "Some of these results are doubtful; see the notes after them.", "structure": {"cell": {"a": 8.63, "c": 4.04}, "sites": [["Mg", "2a", 0, 0, 0], ["Pd", "4f", 0.3381, 0.3381, 0], ["Au", "4g", 0.3349, 0.6651, 0], ["Au", "8i", -0.0003, 0.671, 0]], "relaxed_in": "r²SCAN", "starting_structure": "a guess, made by putting other elements into another crystal's structure, and relaxing or resizing it with learned potentials"}, "values": {"filled_shells": {"Pd 4d": {"electrons_per_atom": 9.5, "centre_eV": -2.35, "lower_mark_eV": -5.0, "upper_mark_eV": -1.1}, "Au 5d": {"electrons_per_atom": 9.8, "centre_eV": -4.38, "lower_mark_eV": -6.2, "upper_mark_eV": -2.2}}, "states_at_the_fermi_level_per_eV_per_atom": 0.26, "mean_states_per_eV_per_atom_in_ranges_from_the_fermi_level": {"−1.5 to 0 eV": 0.62, "−0.3 to 0 eV": 0.31, "0 to 0.3 eV": 0.23, "0 to 1.5 eV": 0.27}, "shares_at_the_fermi_level_percent": {"Pd 4d": 21, "Au 5d": 19, "the rest": 60}, "states_at_the_fermi_level_per_eV_per_atom_of_its_element": {"Pd 4d": 0.24, "Au 5d": 0.075}}, "ground_state": {"method": "r²SCAN", "program": "our DFT code", "energy_above_hull_meV_per_atom": 4, "magnetic_order": "none"}, "notes_on_the_results": {"notes": ["Within 1.5 eV of the Fermi level the density of states, per eV and atom and averaged over about 0.1 eV, is highest (1.48) at the lower end of that range. Within 1.5 eV of the Fermi level it is lowest (0.23) at +0.20 eV.", "The rest of the states lies in shells that aren't named, such as most elements' outer s, or in no orbital, as between the atoms. At the Fermi level it is so large that the named shells are a poor description. Most metals' empty p shells aren't projected on, so their neighbours' counts and shares take in part of that weight."]}, "run_times": {"this_property": ["Our DFT code, r²SCAN single point with density of states (18 atoms, 144 k-points, 1,024-point k-mesh for the density of states): 28 s on 16 vCPUs (AMD EPYC)."]}}